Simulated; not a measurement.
{"material": "amorphous Si₆₈Al₂₆Sc₆ oxynitride with 35% N", "family": "silicate, aluminate and oxynitride glasses", "design": {"Al": 26, "Mg": 0, "Sr": 0, "La": 0, "Y": 0, "Sc": 6, "Ta": 0, "Ti": 0, "nitrogen": 35}, "nominal_atomic_percent": {"Si": 26.5, "Al": 10.13, "Sc": 2.34, "O": 39.67, "N": 21.36}, "method": "One small cell of this glass, which a learned potential quenched from the melt. r²SCAN in the DFT code relaxed the atoms without spin, in a cell whose volume the potential had set, and HSE06 was run on the result. A gap lies between a cell's highest filled and lowest empty levels at Γ, so tail and defect states count. The formation energy is from the elements' crystals and O₂ and N₂ molecules, with no correction. The quench is many orders of magnitude faster than any real melt's, and the glass has no hydrogen or pores, so a deposited film may be denser or lighter. This composition may crystallise, unmix or lose nitrogen when it is really melted.", "check_against_measurements": "None of these values has been checked against measurements.", "atoms_in_the_cell": {"Al": 8, "N": 16, "O": 31, "Sc": 2, "Si": 20}, "shows_crystalline_order": false, "formation_energy_ev_per_atom": -2.293, "r2scan_gap_ev": 3.51, "hse06_gap_ev": 4.696, "relaxation": {"converged": true, "steps": 4, "energy_change_ev": -0.083, "largest_force_left_ev_per_angstrom": 0.046}, "structure_from_the_learned_potential": {"cubic_cell_side_angstrom": 9.84, "positions_angstrom": {"Al": [[9.56, 2.273, 2.028], [9.393, 3.9, 7.374], [2.515, 6.965, 0.732], [3.883, 1.234, 3.143], [7.307, 0.45, 6.109], [8.072, 5.649, 1.495], [5.167, 6.009, 2.257], [6.83, 3.507, 2.794]], "N": [[2.129, 7.672, 8.901], [0.538, 8.9, 4.478], [5.817, 2.26, 9.419], [7.68, 0.527, 7.944], [1.545, 0.451, 9.68], [0.077, 0.496, 2.226], [3.588, 1.694, 1.297], [8.621, 1.12, 4.963], [5.999, 9.769, 0.948], [1.477, 7.084, 6.304], [0.45, 5.157, 8.329], [2.431, 5.146, 0.42], [2.072, 9.804, 6.936], [0.739, 2.989, 0.68], [2.878, 2.806, 8.658], [7.058, 7.647, 8.185]], "O": [[2.851, 5.141, 5.13], [0.144, 2.948, 3.598], [4.182, 7.109, 1.275], [6.663, 6.685, 1.464], [0.632, 2.71, 6.379], [5.382, 4.146, 1.872], [8.667, 4.005, 5.608], [7.648, 2.015, 2.161], [2.931, 9.691, 3.449], [5.122, 6.664, 6.385], [0.203, 5.766, 4.371], [7.751, 9.262, 3.084], [3.866, 2.067, 4.919], [6.358, 3.162, 4.372], [4.084, 9.718, 8.997], [7.658, 6.352, 5.647], [9.394, 8.665, 7.116], [4.971, 4.781, 9.236], [4.86, 4.115, 6.208], [1.407, 8.215, 1.68], [6.617, 8.776, 5.723], [6.069, 1.82, 6.588], [5.577, 0.938, 3.332], [9.081, 8.783, 9.822], [9.731, 5.668, 1.132], [2.351, 7.115, 3.669], [5.045, 5.808, 3.95], [3.034, 5.395, 7.681], [7.449, 4.218, 0.671], [7.882, 4.974, 3.216], [7.95, 3.225, 8.023]], "Sc": [[5.768, 7.93, 0.056], [2.536, 1.988, 6.716]], "Si": [[5.283, 2.768, 5.444], [5.92, 3.822, 0.282], [4.812, 0.97, 0.268], [6.612, 7.369, 6.515], [1.688, 6.23, 4.859], [6.756, 0.5, 2.345], [0.476, 9.431, 0.855], [1.702, 6.353, 7.839], [9.153, 0.011, 3.718], [0.794, 4.676, 0.2], [8.516, 5.395, 4.699], [9.453, 2.578, 5.052], [0.919, 8.71, 6.215], [2.463, 9.323, 8.556], [3.351, 4.45, 8.97], [1.807, 8.597, 3.322], [8.303, 8.85, 8.341], [2.179, 2.047, 0.237], [4.454, 5.516, 5.423], [6.947, 1.99, 8.156]]}}, "structure_relaxed_by_dft": {"cubic_cell_side_angstrom": 9.84, "positions_angstrom": {"Al": [[9.58, 2.271, 2.032], [9.382, 3.916, 7.385], [2.502, 6.955, 0.749], [3.887, 1.222, 3.152], [7.32, 0.446, 6.104], [8.063, 5.655, 1.458], [5.152, 6.002, 2.252], [6.832, 3.501, 2.776]], "N": [[2.122, 7.665, 8.917], [0.522, 8.899, 4.496], [5.807, 2.25, 9.411], [7.687, 0.534, 7.937], [1.557, 0.445, 9.693], [0.104, 0.501, 2.252], [3.59, 1.689, 1.304], [8.609, 1.13, 4.95], [6.008, 9.758, 0.939], [1.477, 7.089, 6.32], [0.467, 5.147, 8.344], [2.425, 5.141, 0.418], [2.069, 9.805, 6.956], [0.743, 2.988, 0.682], [2.855, 2.805, 8.645], [7.055, 7.665, 8.184]], "O": [[2.864, 5.162, 5.133], [0.166, 2.961, 3.603], [4.171, 7.11, 1.276], [6.653, 6.685, 1.467], [0.617, 2.708, 6.378], [5.383, 4.132, 1.862], [8.653, 4.005, 5.603], [7.659, 2.001, 2.164], [2.905, 9.701, 3.447], [5.131, 6.686, 6.371], [0.214, 5.769, 4.372], [7.758, 9.248, 3.075], [3.873, 2.079, 4.92], [6.37, 3.162, 4.354], [4.087, 9.709, 9.006], [7.671, 6.371, 5.627], [9.39, 8.672, 7.116], [4.953, 4.781, 9.244], [4.897, 4.125, 6.193], [1.384, 8.204, 1.693], [6.644, 8.771, 5.71], [6.081, 1.82, 6.563], [5.584, 0.922, 3.338], [9.083, 8.788, 9.826], [9.73, 5.665, 1.132], [2.347, 7.133, 3.682], [5.056, 5.801, 3.947], [3.043, 5.407, 7.682], [7.447, 4.21, 0.653], [7.886, 4.976, 3.193], [7.932, 3.234, 8.015]], "Sc": [[5.754, 7.917, 0.06], [2.511, 1.974, 6.723]], "Si": [[5.298, 2.769, 5.426], [5.908, 3.815, 0.271], [4.804, 0.963, 0.274], [6.621, 7.376, 6.517], [1.695, 6.245, 4.873], [6.758, 0.48, 2.347], [0.48, 9.437, 0.861], [1.702, 6.347, 7.851], [9.149, 0.009, 3.729], [0.795, 4.667, 0.206], [8.514, 5.393, 4.686], [9.446, 2.586, 5.045], [0.91, 8.714, 6.229], [2.466, 9.31, 8.576], [3.343, 4.454, 8.963], [1.784, 8.614, 3.326], [8.312, 8.859, 8.343], [2.176, 2.042, 0.246], [4.471, 5.519, 5.426], [6.938, 1.986, 8.147]]}}, "run_times": ["a learned potential's quench at 7 K/ps in LAMMPS, 4 melts to a run, 4 runs (398 to 403 atoms): 3,384 to 3,485 s each on 4 vCPUs (AMD EPYC).", "a learned potential's quench of 6 small cells in LAMMPS (82 atoms): 400 s on 4 vCPUs (AMD EPYC).", "r²SCAN relaxation, 6 runs (77 to 82 atoms): 23 to 43 s each on 16 vCPUs (Intel Xeon).", "r²SCAN single point, 6 runs (77 to 82 atoms): 6 to 11 s each on 16 vCPUs (Intel Xeon).", "HSE06 single point, 6 runs (77 to 82 atoms): 17 to 23 s each on 16 vCPUs (Intel Xeon)."]}